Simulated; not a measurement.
{"property": "nucleation of a metal on a surface: a small cluster, flat against heaped", "metal": "Mo", "atoms": 6, "substrate": "monolayer MoTe₂", "series": ["Mo clusters on monolayer MoTe₂, by the number of atoms", "Clusters of 6 atoms on monolayer MoTe₂, by the metal", "Clusters of 6 Mo atoms, by the substrate"], "slab": "It's one free-standing layer. Its cell has 48 atoms.", "method": "Plane-wave PAW DFT in our DFT code, with a dipole correction, a 2×2 k-mesh and 0.03 eV of Gaussian smearing, from which the energies are extrapolated to none. r²SCAN+rVV10 (cutoff 450 eV) chose the structures. PBEsol (420 eV) and rev-vdW-DF2 (420 eV) relaxed those again wherever they give a value, with no wider search. Each of these has its own lattice constant. HSE06+D3(BJ) (420 eV) gives single points on r²SCAN+rVV10's structures. In our DFT code each final energy had a search for lower electronic states with collinear spins, which doesn't try every magnetic order. There is no spin–orbit, zero-point or thermal term, and no vibrations were calculated. The free atom is in each method's lowest state, which needn't be the real atom's.", "search": "The learned potentials PET-MAD-S v1.6.0 and PET-OMat-S v1.0.0 (with D3) and a third one relaxed 578 random, grown and altered starts, some of them as deep as the lone adatom, and any that split or came within 4.3 Å of its periodic image was dropped. r²SCAN+rVV10 at 450 eV on a 1×1 k-mesh shifted off Γ began to relax 28 of their low structures, and went on with 10, of which 5 had the full settings. A potential also chose some of the relaxations' steps, but every structure here ends on DFT's own forces (at most 0.06 eV/Å, or 0.08 in the other relaxed methods).", "definitions": "A cluster is heaped if an atom sits on top of others, or stands over 1.2 Å above one and clearly further from the slab, so an upright one counts. Any other is called flat, and can be tilted, puckered or even three-dimensional. Either may be a saddle. One under which a bond of the slab has parted counts apart, as reacted. Reactions, alloying and defects weren't searched for. But for their difference, the energies are of the lower of flat and heaped, and a positive binding is a gain.", "known_errors": "This method missed our own marks against measurements. In r²SCAN+rVV10, dimers' binding on metals had a median error of 47% (0.09 eV; always guessing the measured median gives 34%), too strong in 6 of 14, with the right sign in 10 of 11 changes over 0.1 eV. Lone atoms' binding, nearly all on metals, had a median error of 26% (0.53 eV; always guessing the measured median gives 15%), too strong in 21 of 26, with the right sign in 48 of 62 changes over 0.1 eV. Whether the flat cluster of six is the lower gave the observed wetting in 50 of 59 pairs, and wrongly said 'wets' in 9 and 'does not wet' in 0, while guessing that metals alone are wetted gets 50. No nitride, silica or passivated face was among these. A search of twice the effort from another seed, on 25 random pairs of this sort, ended over 0.1 eV lower for 8 of 129 structures and as much higher for 1 (by at most 1.2 eV, or 11% of that one's binding against free atoms). It found 6 forms that the first hadn't, and missed 3. With a denser mesh (and a metal one layer thicker) or a wider sheet, the binding per atom of 12 clusters of four against free atoms moved by at most 0.09 eV (2%). Heaped less flat moved by at most 0.11 eV (10% of its mean size), but for one case whose new search missed the lowest heap, by 2.0 eV.", "doubts": ["Some of these results are doubtful; see the notes after them."], "energies_eV": {"heaped less flat, for the whole cluster (positive if flat is lower)": {"r²SCAN+rVV10": -2.02, "PBEsol": -2.34, "rev-vdW-DF2": -1.93, "HSE06+D3(BJ)": -1.31}, "binding per atom, against lone adatoms": {"r²SCAN+rVV10": 0.01, "PBEsol": 0.37, "rev-vdW-DF2": 0.22, "HSE06+D3(BJ)": -0.57}, "binding of the last atom, against a lone adatom": {"r²SCAN+rVV10": 1.14, "PBEsol": 1.6, "rev-vdW-DF2": 1.26}, "energy per atom over the bulk metal": {"r²SCAN+rVV10": 2.73, "PBEsol": 2.64, "rev-vdW-DF2": 2.6}, "binding per atom, against free atoms": {"r²SCAN+rVV10": 3.26, "PBEsol": 4.48, "rev-vdW-DF2": 4.16, "HSE06+D3(BJ)": 3.26}, "binding against two clusters, of 4 and 2 atoms": {"r²SCAN+rVV10": 4.34, "PBEsol": 4.88, "rev-vdW-DF2": 4.49, "HSE06+D3(BJ)": 3.12}, "binding against two clusters, of 3 and 3 atoms": {"r²SCAN+rVV10": 5.22, "PBEsol": 5.57, "rev-vdW-DF2": 5.24}}, "agreement_on_the_sign": {"heaped less flat, for the whole cluster (positive if flat is lower)": "all 4 methods agree", "binding per atom, against lone adatoms": "the methods disagree"}, "reacted_over_the_lowest_intact_in_r²SCAN+rVV10_eV": -10.78, "structures_in_r²SCAN+rVV10": {"surface_cell_ang": [[14.16, 0.0], [7.08, 12.26]], "flat": {"shape": "planar", "raised_atoms": 0, "distances_between_neighbours_ang": [2.12, 2.13, 2.38, 2.41, 2.41, 2.49, 2.5, 2.74, 2.75], "each_atom's_nearest_in_the_slab_ang": ["Te 2.90", "Te 2.69", "Te 2.81", "Te 2.82", "Te 2.88", "Te 2.82"], "heights_over_the_clean_slab's_highest_atom_but_H_ang": [2.62, 2.46, 2.62, 2.66, 2.66, 2.56], "largest_move_of_a_slab_atom_but_H_ang": 0.23, "bader_charge_e": 0.86, "atoms'_Hirshfeld_moments_muB": [0.8, -0.3, -0.8, -0.8, 0.8, 1.1], "moment_of_the_cell_muB": 2.0, "highest_filled_and_lowest_empty_level_on_the_mesh_from_the_vacuum_eV": [-4.3, -3.93], "binding_within_the_cluster_lifted_off_and_frozen_eV": 13.11, "binding_of_that_frozen_cluster_to_the_slab_eV": 4.41, "distance_to_its_periodic_image_ang": 9.1, "atoms_from_its_middle_ang": ["Mo 1.37 2.28 0.02", "Mo -0.32 0.58 -0.14", "Mo 2.42 0.42 0.02", "Mo -1.64 -1.82 0.07", "Mo -2.67 0.04 0.06", "Mo 0.83 -1.50 -0.03"], "nearest_slab_atoms_ang": ["Te -0.22 0.55 -2.82", "Te 3.31 0.49 -2.64", "Te 1.52 -2.60 -2.54", "Te -2.02 -2.58 -2.62", "Te -3.75 0.47 -2.58", "Te 1.53 3.55 -2.58"]}, "heaped": {"shape": "three-dimensional", "raised_atoms": 3, "distances_between_neighbours_ang": [2.38, 2.42, 2.42, 2.43, 2.43, 2.47, 2.47, 2.49, 2.6, 2.61, 2.75, 2.75], "each_atom's_nearest_in_the_slab_ang": ["Te 4.25", "Te 2.69, Te 2.92, Te 3.04", "Te 2.65, Te 2.81, Te 2.81", "Te 4.26", "Te 4.45", "Te 2.69, Te 2.92, Te 3.04"], "heights_over_the_clean_slab's_highest_atom_but_H_ang": [3.7, 1.85, 1.62, 3.7, 3.92, 1.85], "largest_move_of_a_slab_atom_but_H_ang": 0.43, "bader_charge_e": 0.92, "atoms'_Hirshfeld_moments_muB": [0.0, 0.0, -0.5, 0.0, -0.2, 0.0], "moment_of_the_cell_muB": 0.0, "highest_filled_and_lowest_empty_level_on_the_mesh_from_the_vacuum_eV": [-3.8, -3.41], "binding_within_the_cluster_lifted_off_and_frozen_eV": 14.22, "binding_of_that_frozen_cluster_to_the_slab_eV": 5.32, "distance_to_its_periodic_image_ang": 11.4, "atoms_from_its_middle_ang": ["Mo -0.15 -1.46 0.92", "Mo 1.47 -0.59 -0.92", "Mo -1.27 -0.73 -1.15", "Mo -1.34 0.60 0.93", "Mo 1.07 0.62 1.15", "Mo 0.22 1.57 -0.92"], "nearest_slab_atoms_ang": ["Te 0.20 0.12 -3.18", "Te -1.66 -3.02 -2.73", "Te -3.45 0.08 -2.73", "Te 3.64 0.06 -2.75", "Te 1.87 3.13 -2.76", "Te 1.86 -3.03 -2.69", "Te -1.70 3.13 -2.69"]}, "reacted": {"shape": "three-dimensional", "distances_between_neighbours_ang": [2.78, 2.88, 2.88, 2.89, 2.89, 2.98, 3.0, 3.1, 3.1], "each_atom's_nearest_in_the_slab_ang": ["Te 2.70, Te 2.73, Mo 2.76, Te 2.78, Te 2.85, Te 2.89", "Mo 2.24", "Te 2.75, Mo 2.80, Te 2.81, Te 2.86, Te 2.86, Te 2.98", "Te 2.76, Te 2.81, Mo 2.82, Te 2.82, Te 2.85, Te 2.98", "Te 2.59, Te 2.60, Mo 2.62, Mo 2.63, Te 2.66, Te 2.67", "Te 2.71, Te 2.73, Te 2.76, Mo 2.77, Te 2.85, Te 2.91"], "heights_over_the_clean_slab's_highest_atom_but_H_ang": [-2.41, -1.69, -2.67, -2.67, -2.59, -2.42], "slab_bonds_parted": {"Mo–Te": 13}, "largest_move_of_a_slab_atom_but_H_ang": 2.89, "bader_charge_e": 2.68, "atoms'_Hirshfeld_moments_muB": [0.0, 0.0, 0.0, 0.0, 0.0, 0.0], "moment_of_the_cell_muB": 0.0, "highest_filled_and_lowest_empty_level_on_the_mesh_from_the_vacuum_eV": [-4.5, -4.36], "distance_to_its_periodic_image_ang": 8.2, "atoms_from_its_middle_ang": ["Mo -0.10 -3.28 0.00", "Mo -1.46 -0.84 0.71", "Mo 1.38 -0.82 -0.26", "Mo -0.02 1.59 -0.26", "Mo 3.08 1.78 -0.18", "Mo -2.89 1.57 -0.01"], "nearest_slab_atoms_ang": ["Mo -1.50 -0.86 -1.52", "Te 1.82 1.05 -2.32", "Te 1.86 1.06 2.00", "Mo 1.74 3.69 1.02", "Mo 4.08 -0.34 1.00", "Te 3.72 4.22 -1.05", "Te 5.49 1.07 -1.09", "Te 0.51 -1.90 2.24", "Te -1.38 1.40 2.24", "Te -1.68 1.59 -2.46", "Te 0.53 -2.25 -2.45", "Te -3.35 -1.93 2.38", "Mo -2.86 -3.23 0.00", "Te -5.29 1.30 -1.35", "Mo -4.26 -0.83 0.05", "Te -1.55 -5.25 -1.32", "Mo 2.63 -2.94 1.07", "Mo -1.23 3.76 1.07", "Te 0.23 4.26 -1.12", "Te -3.18 4.27 -0.86", "Te 2.09 -4.89 -0.86", "Te 3.86 -1.96 -1.12", "Te -1.45 -4.68 2.13", "Te -4.78 1.10 2.15", "Mo -5.22 3.31 0.68", "Mo 0.25 -6.18 0.69", "Mo 5.70 3.25 0.67"]}}, "states_in_HSE06+D3(BJ)": {"flat": {"moment_of_the_cell_muB": 2.0, "highest_filled_and_lowest_empty_level_on_the_mesh_from_the_vacuum_eV": [-4.37, -3.7]}, "heaped": {"moment_of_the_cell_muB": 0.0, "highest_filled_and_lowest_empty_level_on_the_mesh_from_the_vacuum_eV": [-3.86, -3.28]}, "clean slab": {"band_edges_from_the_vacuum_on_a_3x3_mesh_through_Gamma_eV": [-5.21, -3.7]}, "D3's_part_of_heaped_less_flat_which_can_jump_with_coordination_eV": 0.67}, "lone_adatom": {"binding_against_the_free_atom_eV": {"r²SCAN+rVV10": 3.24, "PBEsol": 4.11, "rev-vdW-DF2": 3.95, "HSE06+D3(BJ)": 3.84}, "in_r²SCAN+rVV10": {"each_atom's_nearest_in_the_slab_ang": ["Mo 2.49, Mo 2.53, Mo 2.53, Te 2.71, Te 2.71, Te 2.71"], "heights_over_the_clean_slab's_highest_atom_but_H_ang": [-1.79], "largest_move_of_a_slab_atom_but_H_ang": 0.52, "bader_charge_e": 0.5, "atoms'_Hirshfeld_moments_muB": [0.3], "moment_of_the_cell_muB": 2.0, "highest_filled_and_lowest_empty_level_on_the_mesh_from_the_vacuum_eV": [-4.15, -4.01]}}, "free_atom's_unpaired_electrons": {"r²SCAN+rVV10": 6.0, "PBEsol": 6.0, "rev-vdW-DF2": 6.0, "HSE06+D3(BJ)": 6.0, "r²SCAN+rVV10 in VASP": 6.0}, "bulk_metal_cohesive_energy_eV": {"r²SCAN+rVV10": 5.99, "PBEsol": 7.12, "rev-vdW-DF2": 6.76}, "clean_slab_in_r²SCAN+rVV10": {"band_edges_from_the_vacuum_on_a_3x3_mesh_through_Gamma_eV": [-5.07, -3.9]}, "other_runs": "Those of the lone adatom, the clean slab and the other references are in this pair's record of two atoms, and each smaller cluster's in its own.", "notes_on_the_results": {"doubts": ["The lone adatom lies 1.8 Å below the slab's highest atom but H, and so in the surface or a hollow of it.", "In r²SCAN+rVV10 the lone adatom has sunk into the surface, while 6 of the 6 atoms of the cluster that the energies use lie over 1.5 Å higher. So its bindings against lone adatoms include the cost of bringing those up, and don't say how atoms bind when they meet on top of the surface.", "With 2, 3, 4, 5 and 6 Mo a reacted structure lies lower in r²SCAN+rVV10, so the intact ones that the energies use are only metastable.", "The program questioned the state or energy of the flat cluster in r²SCAN+rVV10 (unconfirmed_state), the flat cluster in HSE06+D3(BJ) (unconfirmed_state) and the heaped cluster in HSE06+D3(BJ) (unconfirmed_state)."]}, "run_times": ["relaxations with a learned potential, and not DFT, 5 runs (54 atoms): 2 to 27 s each on one shared H100.", "search for a cluster's structures on the learned potential PET-MAD-S v1.6.0 (54 atoms): 268 s on 8 vCPUs (Intel Xeon).", "search for a cluster's structures on the learned potential PET-OMat-S v1.0.0 (54 atoms): 301 s on 8 vCPUs (Intel Xeon).", "r²SCAN+rVV10 points of a first look at a cluster, in our DFT code, 12 runs (54 atoms): 602 to 1,814 s each on 8 vCPUs (AMD EPYC, Intel Xeon).", "r²SCAN+rVV10 points of a first look at a cluster (first steps chosen on PET-MAD-S v1.6.0, corrected to them), in our DFT code, 10 runs (54 atoms): 536 to 1,571 s each on 8 vCPUs (AMD EPYC, AMD EPYC 9755, Intel Xeon).", "r²SCAN+rVV10 points of a first look at a cluster (first steps chosen on PET-OMat-S v1.0.0, corrected to them), in our DFT code, 3 runs (54 atoms): 514 to 871 s each on 8 vCPUs (AMD EPYC, AMD EPYC 9755).", "r²SCAN+rVV10 points that relax a cluster, in our DFT code, 2 runs (54 atoms): 216 to 288 s each on 8 vCPUs (AMD EPYC).", "r²SCAN+rVV10 points that relax a cluster (first steps chosen on PET-MAD-S v1.6.0, corrected to them), in our DFT code, 4 runs (54 atoms): 411 to 2,345 s each on 8 vCPUs (AMD EPYC, AMD EPYC 9755, Intel Xeon).", "r²SCAN+rVV10 points that relax a cluster (first steps chosen on PET-OMat-S v1.0.0, corrected to them), in our DFT code (54 atoms): 3,103 s on 8 vCPUs (Intel Xeon).", "r²SCAN+rVV10 points that relax a cluster, with the search for lower states, in our DFT code, 2 runs (54 atoms): 1,225 to 2,322 s each on 16 vCPUs (AMD EPYC 9755, Intel Xeon).", "r²SCAN+rVV10 points that relax a cluster, with the search for lower states (first steps chosen on PET-MAD-S v1.6.0, corrected to them), in our DFT code (54 atoms): 1,763 s on 16 vCPUs (Intel Xeon).", "r²SCAN+rVV10 points that relax a cluster, with the search for lower states (first steps chosen on PET-OMat-S v1.0.0, corrected to them), in our DFT code (54 atoms): 1,154 s on 16 vCPUs (Intel Xeon 6975P-C).", "search for a cluster's structures at the lone adatom's depth, on the learned potential PET-MAD-S v1.6.0, 2 runs (54 atoms): 166 to 173 s each on 16 vCPUs (AMD EPYC).", "search for a cluster's structures at the lone adatom's depth, on the learned potential PET-OMat-S v1.0.0, 2 runs (54 atoms): 100 to 165 s each on 16 vCPUs (AMD EPYC, Intel Xeon).", "r²SCAN+rVV10 points of a first look at a cluster (first steps chosen on PET-MAD-S v1.6.0, corrected to them), in our DFT code (54 atoms): 38 s on one H100.", "r²SCAN+rVV10 points of a first look at a cluster (first steps chosen on PET-OMat-S v1.0.0, corrected to them), in our DFT code, 2 runs (54 atoms): 28 s each on one H100.", "r²SCAN+rVV10 points that relax a cluster (first steps chosen on PET-OMat-S v1.0.0, corrected to them), in our DFT code, 2 runs (54 atoms): 21 to 30 s each on one H100.", "r²SCAN+rVV10 points that relax a cluster (first steps chosen on PET-MAD-S v1.6.0, corrected to them), in our DFT code (54 atoms): 52 s on one H100.", "r²SCAN+rVV10 points that relax a cluster, with the search for lower states (first steps chosen on PET-OMat-S v1.0.0, corrected to them), in our DFT code (54 atoms): 39 s on one H100.", "PBEsol points that relax a cluster, with the search for lower states, in our DFT code (54 atoms): 564 s on 16 vCPUs (AMD EPYC 9755).", "rev-vdW-DF2 points that relax a cluster, with the search for lower states, in our DFT code (54 atoms): 255 s on 16 vCPUs (AMD EPYC).", "HSE06+D3(BJ) single point of a cluster on its slab, with the search for lower states, in our DFT code, 2 runs (54 atoms): 8,649 to 9,532 s each on 32 vCPUs (Intel Xeon).", "r²SCAN+rVV10 single points of a cluster lifted off its slab, with the search for lower states, in our DFT code, 2 runs (6 atoms): 334 to 381 s each on 8 vCPUs (AMD EPYC 9755).", "PBEsol points that relax a cluster, with the search for lower states (first steps chosen on PET-MAD-S v1.6.0, corrected to them), in our DFT code (54 atoms): 490 s on 16 vCPUs (Intel Xeon 6975P-C).", "rev-vdW-DF2 points that relax a cluster, with the search for lower states (first steps chosen on PET-MAD-S v1.6.0, corrected to them), in our DFT code (54 atoms): 474 s on 16 vCPUs (AMD EPYC)."]}